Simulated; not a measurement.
{"formula": "Rb3TcF8", "space_group": "P6_3mc", "property": "orbital make-up of the electronic states", "method": {"name": "r²SCAN, with Löwdin's projections of the states", "program": "our DFT code", "known_error": "In our tests on 61 crystals, our DFT code and VASP agreed within 0.05 eV on a centre and 1 point on a share nine times in ten, but another choice of orbitals often changes a share by 10 to 60% of itself, and typically moves a centre by 0.1 eV, or by 0.3 for an early metal's d and 0.7 for a metal's p."}, "notes": ["Our DFT code projects the states on free atoms' orbitals, made orthogonal by Löwdin's method, and our own script averages over energy, so counts and shares are approximate.", "A shell's centre is the mean energy of the middle 80% of its filled states, over all its element's atoms, and its marks are the means around their 10% and 90% points. Its count includes its share of the bonds, so a formally empty shell has one too.", "What a shell has below the lowest energy that is counted, as in the 2s bands of N, O and F, is left out, so its count can be short.", "Energies are from the valence-band top, and states are counted down to −12 eV, or −17 for Rb 4p. A shell may have gaps between its marks, so its centre is a mean and needn't be a level. Weight in a distant band can pull a mark far out, and the centre too.", "The shares of the highest filled and the lowest empty state are means over any states that are degenerate with them. Those within 0.3 eV can differ, since a flatter band nearby can outweigh that state.", "The rest of the states lies in shells that aren't named, such as most elements' outer s, or in no orbital, as between the atoms. Most metals' empty p shells aren't projected on, so their neighbours' counts and shares take in part of that weight.", "These states are calculated without spin–orbit coupling, which would split Rb 4p.", "The remaining notes are on the crystal's structure and ground state.", "r²SCAN can choose the wrong magnetic order, or give one to a crystal that really has none."], "caution": "The crystal's structure or ground state is in some doubt; see the notes after the results.", "structure": {"cell": {"a": 8.254, "c": 7.011}, "sites": [["Rb", "6c", 0.1555, 0.8445, 0], ["Tc", "2b", "1/3", "2/3", 0.4399], ["F", "2a", 0, 0, 0.2528], ["F", "2b", "1/3", "2/3", 0.1618], ["F", "6c", 0.228, 0.772, 0.6106], ["F", "6c", 0.4634, 0.5366, 0.3581]], "relaxed_in": "r²SCAN", "starting_structure": "a guess, made by putting other elements into another crystal's structure, and relaxing or resizing it with learned potentials"}, "values": {"filled_shells": {"Rb 4p": {"electrons_per_atom": 6.0, "centre_eV": -8.27, "lower_mark_eV": -8.5, "upper_mark_eV": -7.9}, "Tc 4d": {"electrons_per_atom": 4.2, "centre_eV": -4.38, "lower_mark_eV": -6.1, "upper_mark_eV": 0.0}, "F 2p": {"electrons_per_atom": 5.6, "centre_eV": -3.2, "lower_mark_eV": -5.6, "upper_mark_eV": -1.1}}, "shares_within_0.3_eV_of_the_valence_band_top_percent": {"Tc 4d": 59, "F 2p": 39, "the rest": 2}, "shares_within_0.3_eV_of_the_conduction_band_bottom_percent": {"Tc 4d": 71, "F 2p": 27, "the rest": 3}, "shares_of_the_highest_filled_state_percent": {"Tc 4d": 58, "F 2p": 40, "the rest": 2}, "shares_of_the_lowest_empty_state_percent": {"Tc 4d": 64, "F 2p": 32, "the rest": 4}}, "ground_state": {"method": "r²SCAN", "program": "our DFT code", "energy_above_hull_meV_per_atom": 1, "magnetic_order": "antiferromagnetic", "kind_of_order_is_decided_in_this_method": false}, "notes_on_the_results": {"notes": ["The highest energy at which Rb 4p holds most of the states is −8.04 eV, and the next band begins 1.85 eV above that.", "The remaining notes are on the crystal's structure and ground state.", "The magnetic order is undecided, since the lowest states are too close to rank with confidence.", "Without a U, the gap in r²SCAN of a compound with moments on an open d shell can be several times too narrow."]}, "run_times": {"this_property": ["Our DFT code, r²SCAN single point with density of states (24 atoms, 4×4×4 k-mesh, 8×8×8 k-mesh for the density of states, spin-polarised): 3.8 min on 16 vCPUs (Intel Xeon)."]}}